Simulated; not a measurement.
{"series": "Adsorption of the compounds MF3 on hydroxylated rutile SnO₂(110), with 4.7 terminal OH and 4.7 bridging OH per nm²", "what_changes": "the central atom M", "about": "These values are gathered from the members' own records, and the series may have further members that aren't given here. A pair of members is compared in the methods that have both. The methods disagree on it if two put it in opposite orders, each by more than any stated margin, and it's otherwise too close to tell if one is within that margin. Signs are counted likewise. A percentage is null where the mean size is within the margin. Agreement between methods doesn't show that they're right.", "quantities": [{"quantity": "adsorption energy, in eV", "methods_and_checks": ["Plane-wave PAW DFT, with one adsorbate in a periodic slab's cell. A learned potential proposed the poses, r²SCAN+rVV10 relaxed the best, and the other functionals took its lowest structure, which they relaxed again on metals and left as it was elsewhere, so another form may be lower in them. Each value is for the lowest structure found in which the adsorbate stays whole, counted from the clean slab and the free adsorbate, and is negative for binding. A member that reacted in every start, or in effect in its lowest structure, is missing. Reactions weren't searched for and no barrier was calculated, so a member with no remark on a lower product may be only metastable too. Members can also differ in their cell, as each one's coverage shows, and unlike surfaces in their slab's thickness and in how fully they're ended."], "members": [{"member": "BF3", "note": "0.8 per nm²; B bonded to the surface's O at 1.49 Å, hydrogen-bonded, with 1 O–H bond of the slab opened; its class is unchecked against measurements", "r²SCAN+rVV10": -1.33, "rev-vdW-DF2": -1.05, "RPBE-D3": -0.81, "HSE06-D3": -1.24, "ωB97M-V": -1.34}, {"member": "NF3", "note": "0.8 per nm²; no bond to the surface; its class is unchecked against measurements", "r²SCAN+rVV10": -0.27, "rev-vdW-DF2": -0.18, "RPBE-D3": -0.13, "HSE06-D3": -0.17, "ωB97M-V": -0.25}, {"member": "ClF3", "note": "0.8 per nm²; Cl bonded to the surface's O at 1.98 Å, hydrogen-bonded, with 1 O–H bond of the slab opened; its class is unchecked against measurements", "r²SCAN+rVV10": -0.96, "rev-vdW-DF2": -0.92, "RPBE-D3": -0.72, "HSE06-D3": -0.7, "ωB97M-V": -0.56}], "agreement": {"margin": 0.05, "all methods": {"on_each_member's_sign": {"agree": 3, "disagree": 0}, "on_each_pair's_order": {"agree": 3, "disagree": 0}}, "rev-vdW-DF2 against r²SCAN+rVV10": {"on_each_member's_sign": {"agree": 3, "disagree": 0}, "on_each_pair's_order": {"agree": 3, "disagree": 0}, "mean_difference": 0.137, "mean_absolute_difference_as_percent_of_the_mean_size": 16.0, "mean_absolute_difference_in_changes_between_members_as_percent_of_their_mean_size": 22.6}, "RPBE-D3 against r²SCAN+rVV10": {"on_each_member's_sign": {"agree": 3, "disagree": 0}, "on_each_pair's_order": {"agree": 3, "disagree": 0}, "mean_difference": 0.3, "mean_absolute_difference_as_percent_of_the_mean_size": 35.2, "mean_absolute_difference_in_changes_between_members_as_percent_of_their_mean_size": 35.8}, "HSE06-D3 against r²SCAN+rVV10": {"on_each_member's_sign": {"agree": 3, "disagree": 0}, "on_each_pair's_order": {"agree": 3, "disagree": 0}, "mean_difference": 0.15, "mean_absolute_difference_as_percent_of_the_mean_size": 17.6, "mean_absolute_difference_in_changes_between_members_as_percent_of_their_mean_size": 16.0}, "ωB97M-V against r²SCAN+rVV10": {"on_each_member's_sign": {"agree": 3, "disagree": 0}, "on_each_pair's_order": {"agree": 3, "disagree": 0}, "mean_difference": 0.137, "mean_absolute_difference_as_percent_of_the_mean_size": 16.8, "mean_absolute_difference_in_changes_between_members_as_percent_of_their_mean_size": 38.7}}}]}